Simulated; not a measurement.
{"series": "Ordered monolayers: R = benzyl; bare monoclinic HfO₂(-111); 4.58 molecules per nm²", "what_changes": "the head", "about": "These values are gathered from the members' own records, and the series may have further members that aren't given here. A pair of members is compared in the methods that have both. The methods disagree on it if two put it in opposite orders, each by more than any stated margin, and it's otherwise too close to tell if one is within that margin. Signs are counted likewise. A percentage is null where the mean size is within the margin. Agreement between methods doesn't show that they're right.", "quantities": [{"quantity": "the energy of the equation, per molecule, in eV", "methods_and_checks": ["Plane-wave PAW DFT in VASP 6.6.1, at 0 K with no vibrations. rev-vdW-DF2 relaxed the structures, and r²SCAN+rVV10, optB88-vdW and BEEF-vdW are single points on those. These calculations missed our marks against measured monolayers, as their changes of work function are off by 69 to 87%, mostly too negative, and their energies are unchecked. A second, harder search of 55 random layers found a packing over 0.1 eV lower for 3 of them, by up to 0.3 eV (16%). It moved their changes of work function, which depend strongly on the packing, by about 0.14 eV (12%) on average, and by up to 1.6 eV."], "members": [{"member": "R–COOH → RCOO* + H*", "rev-vdW-DF2": -2.31, "r²SCAN+rVV10": -2.57, "optB88-vdW": -2.57, "BEEF-vdW": -1.78}, {"member": "R–PO(OH)₂ → RPO₃H* + H*", "note": "A proton has passed between the cell's heads, which hold 0 and 2 acidic H, so the equation gives only their average form.", "rev-vdW-DF2": -2.93, "r²SCAN+rVV10": -3.21, "optB88-vdW": -3.23, "BEEF-vdW": -2.21}, {"member": "R–SH → RS* + H*", "note": "Protons moved as it relaxed. In each cell the molecules have given 1 to the face, where by the equation they give 2. The values are of the relaxed structure.", "rev-vdW-DF2": -1.54, "r²SCAN+rVV10": -1.72, "optB88-vdW": -1.75, "BEEF-vdW": -1.01}], "agreement": {"margin": 0.1, "all methods": {"on_each_member's_sign": {"agree": 3, "disagree": 0}, "on_each_pair's_order": {"agree": 3, "disagree": 0}}, "r²SCAN+rVV10 against rev-vdW-DF2": {"on_each_member's_sign": {"agree": 3, "disagree": 0}, "on_each_pair's_order": {"agree": 3, "disagree": 0}, "mean_difference": -0.24, "mean_absolute_difference_as_percent_of_the_mean_size": 10.6, "mean_absolute_difference_in_changes_between_members_as_percent_of_their_mean_size": 7.2}, "optB88-vdW against rev-vdW-DF2": {"on_each_member's_sign": {"agree": 3, "disagree": 0}, "on_each_pair's_order": {"agree": 3, "disagree": 0}, "mean_difference": -0.257, "mean_absolute_difference_as_percent_of_the_mean_size": 11.4, "mean_absolute_difference_in_changes_between_members_as_percent_of_their_mean_size": 6.5}, "BEEF-vdW against rev-vdW-DF2": {"on_each_member's_sign": {"agree": 3, "disagree": 0}, "on_each_pair's_order": {"agree": 3, "disagree": 0}, "mean_difference": 0.593, "mean_absolute_difference_as_percent_of_the_mean_size": 26.3, "mean_absolute_difference_in_changes_between_members_as_percent_of_their_mean_size": 13.7}}}, {"quantity": "the change of work function, in eV", "methods_and_checks": ["Plane-wave PAW DFT in VASP 6.6.1, at 0 K with no vibrations. rev-vdW-DF2 relaxed the structures, and r²SCAN+rVV10, optB88-vdW and BEEF-vdW are single points on those. These calculations missed our marks against measured monolayers, as their changes of work function are off by 69 to 87%, mostly too negative, and their energies are unchecked. A second, harder search of 55 random layers found a packing over 0.1 eV lower for 3 of them, by up to 0.3 eV (16%). It moved their changes of work function, which depend strongly on the packing, by about 0.14 eV (12%) on average, and by up to 1.6 eV."], "members": [{"member": "R–COOH → RCOO* + H*", "rev-vdW-DF2": -0.93, "r²SCAN+rVV10": -0.89, "optB88-vdW": -0.91, "BEEF-vdW": -0.79}, {"member": "R–PO(OH)₂ → RPO₃H* + H*", "note": "A proton has passed between the cell's heads, which hold 0 and 2 acidic H, so the equation gives only their average form.", "rev-vdW-DF2": -1.19, "r²SCAN+rVV10": -1.13, "optB88-vdW": -1.19, "BEEF-vdW": -1.1}, {"member": "R–SH → RS* + H*", "note": "Protons moved as it relaxed. In each cell the molecules have given 1 to the face, where by the equation they give 2. The values are of the relaxed structure.", "rev-vdW-DF2": -0.82, "r²SCAN+rVV10": -0.77, "optB88-vdW": -0.82, "BEEF-vdW": -0.75}], "agreement": {"margin": 0.3, "all methods": {"on_each_member's_sign": {"agree": 3, "disagree": 0}, "on_each_pair's_order": {"agree": 1, "disagree": 0, "too_close_to_tell": 2}}, "r²SCAN+rVV10 against rev-vdW-DF2": {"on_each_member's_sign": {"agree": 3, "disagree": 0}, "on_each_pair's_order": {"agree": 1, "disagree": 0, "too_close_to_tell": 2}, "mean_difference": 0.05, "mean_absolute_difference_as_percent_of_the_mean_size": 5.1, "mean_absolute_difference_in_changes_between_members_as_percent_of_their_mean_size": null}, "optB88-vdW against rev-vdW-DF2": {"on_each_member's_sign": {"agree": 3, "disagree": 0}, "on_each_pair's_order": {"agree": 1, "disagree": 0, "too_close_to_tell": 2}, "mean_difference": 0.00667, "mean_absolute_difference_as_percent_of_the_mean_size": 0.7, "mean_absolute_difference_in_changes_between_members_as_percent_of_their_mean_size": null}, "BEEF-vdW against rev-vdW-DF2": {"on_each_member's_sign": {"agree": 3, "disagree": 0}, "on_each_pair's_order": {"agree": 1, "disagree": 0, "too_close_to_tell": 2}, "mean_difference": 0.1, "mean_absolute_difference_as_percent_of_the_mean_size": 10.2, "mean_absolute_difference_in_changes_between_members_as_percent_of_their_mean_size": null}}}]}